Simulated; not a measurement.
{"series": "Core-level shifts of Ga in 4H-SiC", "what_changes": "its site, its partner and the charge", "about": "These values are gathered from the members' own records, and the series may have further members that aren't given here. A pair of members is compared in the methods that have both. The methods disagree on it if two put it in opposite orders, each by more than any stated margin, and it's otherwise too close to tell if one is within that margin. Signs are counted likewise. A percentage is null where the mean size is within the margin. Agreement between methods doesn't show that they're right.", "quantities": [{"quantity": "its Ga 2p shift, against the line of Ga_Si(-1) in the same crystal, in eV", "methods_and_checks": ["Each is a ΔSCF shift in VASP, with a whole core hole, on r²SCAN's structure in a cell of 160 sites, and is positive for a higher binding energy. A small v is a vacancy. This method missed its lab check: r²SCAN's shifts of hosts' atoms were a mean 56% off those measured for the same bonds at surfaces, at interfaces and in films, mostly too large at charged defects and too small at neutral ones, and its shifts of guests were 89% off. That of Si–H in silicon had the wrong sign, and no metal's line was checked."], "members": [{"member": "As_Si–Ga_Si(0)", "note": "The Ga has 4 C at 1.99 to 2.01 Å. The site of Si that holds As is of kind 1 of 2, which has 4 C at 1.88 to 1.89 Å in the perfect crystal. The site of Si that holds Ga is of kind 2 of 2, which has 4 C at 1.89 to 1.90 Å in the perfect crystal.", "r²SCAN": 0.44, "HSE06": 0.44, "PBEsol": 0.43}, {"member": "B_C–Ga_Si(0)", "note": "The Ga has 3 C at 1.96 Å and 1 B at 2.30 Å. The site of C that holds B is of kind 2 of 2, which has 4 Si at 1.89 Å in the perfect crystal. The site of Si that holds Ga is of kind 2 of 2, which has 4 C at 1.89 to 1.90 Å in the perfect crystal.", "r²SCAN": 1.04, "HSE06": 1.21, "PBEsol": 0.93}, {"member": "Be_Si–Ga_Si(-1)", "note": "The Ga has 4 C at 1.98 to 2.06 Å. The site of Si that holds Be is of kind 2 of 2, which has 4 C at 1.89 to 1.90 Å in the perfect crystal. The site of Si that holds Ga is of kind 2 of 2, which has 4 C at 1.89 to 1.90 Å in the perfect crystal. In the search for starts, another spin was too close to this closed shell to tell which is lower.", "r²SCAN": 0.2, "HSE06": 0.26, "PBEsol": 0.17}, {"member": "C_Si–Ga_Si(-1)", "note": "The Ga has 4 C at 1.98 to 2.03 Å. The site of Si that holds Ga is of kind 2 of 2, which has 4 C at 1.89 to 1.90 Å in the perfect crystal. The site of Si that holds C is of kind 1 of 2, which has 4 C at 1.88 to 1.89 Å in the perfect crystal.", "r²SCAN": -0.03, "HSE06": -0.03, "PBEsol": -0.03}, {"member": "Cl_C–Ga_Si(+2)", "note": "The Ga has 3 C at 1.93 Å and 1 Cl at 2.37 Å. The site of C that holds Cl is of kind 2 of 2, which has 4 Si at 1.89 Å in the perfect crystal. The site of Si that holds Ga is of kind 2 of 2, which has 4 C at 1.89 to 1.90 Å in the perfect crystal.", "r²SCAN": 2.06, "HSE06": 2.07, "PBEsol": 1.97}, {"member": "Cl_C–Ga_Si(-2)", "note": "The Ga has 3 C at 1.94 Å and 1 Cl at 2.30 Å. The site of C that holds Cl is of kind 1 of 2, which has 4 Si at 1.88 to 1.90 Å in the perfect crystal. The site of Si that holds Ga is of kind 1 of 2, which has 4 C at 1.88 to 1.89 Å in the perfect crystal.", "r²SCAN": 0.7, "HSE06": 0.71, "PBEsol": 0.6}, {"member": "Cl_C–Ga_Si(0)", "note": "The Ga has 3 C at 1.93 to 1.94 Å and 1 Cl at 2.35 Å. The site of Si that holds Ga is of kind 2 of 2, which has 4 C at 1.89 to 1.90 Å in the perfect crystal. The site of C that holds Cl is of kind 1 of 2, which has 4 Si at 1.88 to 1.90 Å in the perfect crystal.", "r²SCAN": 1.4, "HSE06": 1.41, "PBEsol": 1.31}, {"member": "F_C–Ga_Si(+2)", "note": "The Ga has 3 C at 1.93 to 1.94 Å and 1 F at 2.36 Å. The site of Si that holds Ga is of kind 2 of 2, which has 4 C at 1.89 to 1.90 Å in the perfect crystal. The site of C that holds F is of kind 2 of 2, which has 4 Si at 1.89 Å in the perfect crystal.", "r²SCAN": 2.17, "HSE06": 2.2, "PBEsol": 2.06}, {"member": "F_C–Ga_Si(0)", "note": "The Ga has 3 C at 1.94 to 1.95 Å and 1 F at 2.07 Å. The site of Si that holds Ga is of kind 2 of 2, which has 4 C at 1.89 to 1.90 Å in the perfect crystal. The site of C that holds F is of kind 2 of 2, which has 4 Si at 1.89 Å in the perfect crystal.", "r²SCAN": 1.27, "HSE06": 1.29, "PBEsol": 1.17}, {"member": "Ga_Si–C_i(+1)", "note": "The Ga has 5 C at 1.95 to 2.47 Å. The site of Si that holds Ga is of kind 2 of 2, which has 4 C at 1.89 to 1.90 Å in the perfect crystal. The site of C that holds C and C is of kind 2 of 2, which has 4 Si at 1.89 Å in the perfect crystal.", "r²SCAN": 1.52, "HSE06": 1.55, "PBEsol": 1.45}, {"member": "Ga_Si–C_i(-1)", "note": "The Ga has 5 C at 1.97 to 2.15 Å. The site of Si that holds Ga is of kind 1 of 2, which has 4 C at 1.88 to 1.89 Å in the perfect crystal. The site of C that holds C and C is of kind 1 of 2, which has 4 Si at 1.88 to 1.90 Å in the perfect crystal.", "r²SCAN": 0.62, "HSE06": 0.61, "PBEsol": 0.6}, {"member": "Ga_Si–F_i(0)", "note": "The Ga has 1 F at 1.83 Å, 3 C at 1.91 to 1.96 Å and 1 Si at 2.64 Å. The site of Si that holds Ga is of kind 2 of 2, which has 4 C at 1.89 to 1.90 Å in the perfect crystal.", "r²SCAN": 1.19, "HSE06": 1.18, "PBEsol": 1.12}, {"member": "Ga_Si–H_i(0)", "note": "The Ga has 1 H at 1.70 Å and 4 C at 1.92 to 2.45 Å. The site of Si that holds Ga is of kind 2 of 2, which has 4 C at 1.89 to 1.90 Å in the perfect crystal.", "r²SCAN": 1.31, "HSE06": 1.33, "PBEsol": 1.25}, {"member": "Ga_Si–N_C(0)", "note": "The Ga has 3 C at 1.97 Å and 1 N at 2.09 Å. The site of Si that holds Ga is of kind 2 of 2, which has 4 C at 1.89 to 1.90 Å in the perfect crystal. The site of C that holds N is of kind 1 of 2, which has 4 Si at 1.88 to 1.90 Å in the perfect crystal.", "r²SCAN": 0.96, "HSE06": 0.97, "PBEsol": 0.9}, {"member": "Ga_Si–O_C(+1)", "note": "The Ga has 3 C at 1.94 Å and 1 O at 2.30 Å. The site of Si that holds Ga is of kind 2 of 2, which has 4 C at 1.89 to 1.90 Å in the perfect crystal. The site of C that holds O is of kind 1 of 2, which has 4 Si at 1.88 to 1.90 Å in the perfect crystal.", "r²SCAN": 1.73, "HSE06": 1.75, "PBEsol": 1.62}, {"member": "Ga_Si–O_C(-1)", "note": "The Ga has 3 C at 1.98 to 2.08 Å and 1 O at 2.25 Å. The site of C that holds O is of kind 2 of 2, which has 4 Si at 1.89 Å in the perfect crystal. The site of Si that holds Ga is of kind 2 of 2, which has 4 C at 1.89 to 1.90 Å in the perfect crystal.", "r²SCAN": 0.1, "HSE06": 0.13, "PBEsol": 0.12}, {"member": "Ga_Si–O_i(+1)", "note": "The Ga has 3 C at 1.93 to 1.97 Å and 1 O at 2.08 Å. The site of Si that holds Ga is of kind 1 of 2, which has 4 C at 1.88 to 1.89 Å in the perfect crystal. The site of C that holds C and O is of kind 1 of 2, which has 4 Si at 1.88 to 1.90 Å in the perfect crystal.", "r²SCAN": 1.78, "HSE06": 1.8, "PBEsol": 1.68}, {"member": "Ga_Si–P_C(0)", "note": "The Ga has 3 C at 1.96 to 1.97 Å and 1 P at 2.20 Å. The site of C that holds P is of kind 2 of 2, which has 4 Si at 1.89 Å in the perfect crystal. The site of Si that holds Ga is of kind 2 of 2, which has 4 C at 1.89 to 1.90 Å in the perfect crystal.", "r²SCAN": 0.59, "HSE06": 0.59, "PBEsol": 0.58}, {"member": "Ga_Si–P_Si(0)", "note": "The Ga has 4 C at 1.99 to 2.03 Å. The site of Si that holds Ga is of kind 2 of 2, which has 4 C at 1.89 to 1.90 Å in the perfect crystal. The site of Si that holds P is of kind 1 of 2, which has 4 C at 1.88 to 1.89 Å in the perfect crystal.", "r²SCAN": 0.47, "HSE06": 0.48, "PBEsol": 0.46}, {"member": "Ga_Si–S_C(+1)", "note": "The Ga has 3 C at 1.94 to 1.95 Å and 1 S at 2.27 Å. The site of Si that holds Ga is of kind 2 of 2, which has 4 C at 1.89 to 1.90 Å in the perfect crystal. The site of C that holds S is of kind 2 of 2, which has 4 Si at 1.89 Å in the perfect crystal.", "r²SCAN": 1.4, "HSE06": 1.41, "PBEsol": 1.35}, {"member": "Ga_Si–Ti_Si(-1)", "note": "The Ga has 4 C at 2.00 to 2.01 Å. The site of Si that holds Ga is of kind 2 of 2, which has 4 C at 1.89 to 1.90 Å in the perfect crystal. The site of Si that holds Ti is of kind 1 of 2, which has 4 C at 1.88 to 1.89 Å in the perfect crystal.", "r²SCAN": 0.09, "HSE06": 0.09, "PBEsol": 0.09}, {"member": "Ga_Si–V_Si(0)", "note": "The Ga has 4 C at 1.98 to 2.05 Å. The site of Si that holds Ga is of kind 2 of 2, which has 4 C at 1.89 to 1.90 Å in the perfect crystal. The site of Si that holds V is of kind 1 of 2, which has 4 C at 1.88 to 1.89 Å in the perfect crystal.", "r²SCAN": 0.59, "HSE06": 0.61, "PBEsol": 0.58}, {"member": "Ga_Si–v_C(+1)", "note": "The Ga has 3 C at 1.97 Å. The empty site of C is of kind 2 of 2, which has 4 Si at 1.89 Å in the perfect crystal. The site of Si that holds Ga is of kind 2 of 2, which has 4 C at 1.89 to 1.90 Å in the perfect crystal.", "r²SCAN": 1.39, "HSE06": 1.45, "PBEsol": 1.33}, {"member": "Ga_Si–v_C(-1)", "note": "The Ga has 3 C at 1.99 to 2.08 Å. The empty site of C is of kind 2 of 2, which has 4 Si at 1.89 Å in the perfect crystal. The site of Si that holds Ga is of kind 2 of 2, which has 4 C at 1.89 to 1.90 Å in the perfect crystal.", "r²SCAN": 0.21, "HSE06": 0.25, "PBEsol": 0.19}], "agreement": {"margin": 0.1, "all methods": {"on_each_member's_sign": {"agree": 21, "disagree": 0, "too_close_to_tell": 3}, "on_each_pair's_order": {"agree": 248, "disagree": 0, "too_close_to_tell": 28}}, "HSE06 against r²SCAN": {"on_each_member's_sign": {"agree": 21, "disagree": 0, "too_close_to_tell": 3}, "on_each_pair's_order": {"agree": 254, "disagree": 0, "too_close_to_tell": 22}, "mean_difference": 0.0233, "mean_absolute_difference_as_percent_of_the_mean_size": 2.6, "mean_absolute_difference_in_changes_between_members_as_percent_of_their_mean_size": 4.2}, "PBEsol against r²SCAN": {"on_each_member's_sign": {"agree": 21, "disagree": 0, "too_close_to_tell": 3}, "on_each_pair's_order": {"agree": 251, "disagree": 0, "too_close_to_tell": 25}, "mean_difference": -0.0529, "mean_absolute_difference_as_percent_of_the_mean_size": 5.6, "mean_absolute_difference_in_changes_between_members_as_percent_of_their_mean_size": 6.5}}}]}